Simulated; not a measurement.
{"formula": "LaAg2Al4Si", "space_group": "P4/nmm", "property": "Bader charges", "method": {"name": "r²SCAN, with Bader's analysis of the density", "program": "our DFT code", "known_error": "In our tests on over 100 crystals, our DFT code's and VASP's mean charges of an element differed by 0.01 e in the median, and by about 0.3 e at most, in perchlorates, where our DFT code's match a calculation with all the electrons."}, "notes": ["Sites are numbered by element in the order of the structure's list, and are given only where an element's atoms differ by 0.05 e or more.", "A Bader charge is not an oxidation state: in a salt it's usually smaller, and in an alloy it also counts how the atoms share the space.", "Our own script averages the atoms' charges, and gives any maximum of the density on a bond between two like atoms of a non-metal or metalloid to those atoms.", "Electrons between the atoms, as in an electride, count as an atom's unless the density has a maximum there."], "structure": {"origin_choice": 2, "cell": {"a": 6.152, "c": 8.221}, "sites": [["La", "2a", 0.75, 0.25, 0], ["Ag", "2b", 0.75, 0.25, 0.5], ["Ag", "2c", 0.25, 0.25, 0.1509], ["Al", "8j", 0.0014, 0.0014, 0.6767], ["Si", "2c", 0.25, 0.25, 0.8492]], "relaxed_in": "r²SCAN", "starting_structure": "a guess, made by putting other elements into another crystal's structure, and relaxing or resizing it with learned potentials"}, "values": {"mean_charges_e": {"La": 1.47, "Ag": -2.39, "Al": 1.34, "Si": -2.06}, "charges_of_unlike_sites_e": {"Ag1": -2.82, "Ag2": -1.96}, "mean_basin_volumes_Å3": {"La": 22.6, "Ag": 30.1, "Al": 11.0, "Si": 28.7}}, "ground_state": {"method": "r²SCAN", "program": "our DFT code", "energy_above_hull_meV_per_atom": 0, "magnetic_order": "none"}, "run_times": {"this_property": ["Our DFT code, r²SCAN single point with Bader charges (16 atoms, 294 k-points): 33 s on 4 vCPUs (AMD EPYC)."]}}